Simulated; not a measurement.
{"subject": "Diffusion of the W vacancy along the (114)[1-10] symmetric tilt boundary of WSi2 (C11b)", "series": ["Vacancies, alone or with a guest, diffusing along the (114)[1-10] symmetric tilt boundary of WSi2 (C11b), in which the moving element changes", "Diffusion of the W vacancy along grain boundaries of WSi2 (C11b), in which the boundary changes"], "method": "Plane-wave PAW r²SCAN, at a cutoff of 330 eV, with no spin–orbit coupling, zero-point energy, tunnelling or entropy. The periodic cell has 144 sites and one defect, 9.1 Å from its images. Its size is fixed, as are the atoms at its second boundary, 12.0 Å away. The perfect crystal's cell has 81 sites, and meshes that are about as dense. The perfect crystal's lowest form was also relaxed in r²SCAN in a cell of 432 sites. That changes its lowest energy by -0.06 eV in r²SCAN, -0.06 eV in PBEsol and -0.07 eV in RPBE, and the segregation energies count from there. The perfect crystal's barriers are still the smaller cell's. A learned potential proposed the defect's forms and the hops between them, some of several atoms at once, within about 4.5 Å of the boundary. An optimiser of ours then relaxed on r²SCAN's forces the forms that might be lowest, and the forms and saddles of the lowest routes, aiming at 0.03 eV/Å, on 4 k-points and with a Gaussian smearing of 0.25 eV. Those runs had no spin. For some lesser hop it found only a path that stays under the route's top, and no saddle. Each relaxed hop was traced from end to end, in steps that move no atom by more than about 1 Å, so a short one may have no points but its ends and its top. No frequencies were calculated. Each energy is a single point on 29 k-points, with a search for lower electronic states, extrapolated from a smearing of 0.15 eV. There the program solves a few k-points and interpolates to the rest, and the search's trials take a coarser mesh. The other methods are such single points on r²SCAN's deciding structures, on 29 k-points, scaled to their own volume of WSi2: PBEsol (330 eV, lengths × 0.9988) and RPBE (330 eV, lengths × 1.011). Lengths, charges and moments are r²SCAN's. A route is a chain of hops that carries the defect on without end, at least partly along the named direction, and its migration barrier is its highest point over that defect's lowest form. Either element could hop into the vacancy, making antisites near it (up to three in the search's starts), so the defect is any such group that lacks one W atom, and it travels whole. Routes that need a second vacancy are left out. The clean boundary has the crystal's composition, and a strongly bound defect may mean that a real one doesn't. Each migration barrier counts from the lowest state in its own cell, so where the boundary binds the mover it can have a higher one than the crystal and still carry more.", "known_errors": "In random cases without a gap, a second search, twice as hard and on another potential, changed the easiest direction's value by 0.03 eV on average (2% of the mean value), and by over 0.1 eV in 4 of 32, and the other direction's by 0.02 eV on average (1% of the mean value), and by over 0.1 eV in 3 of 32. In tests, mostly of metals' grain boundaries, a new search in a cell of about twice the area changed the easiest direction's value by 0.15 eV on average (8% of the mean value), and by over 0.1 eV in 7 of 12, and the other direction's by 0.13 eV on average (6% of the mean value), and by over 0.1 eV in 3 of 11. One ordered boundary or interface at 0 K isn't a real one, which is more disordered and has many routes. In MoSi2 and WSi2 a defect's energy can converge slowly with the cell's size. So a weak binding's sign may differ at a lower coverage. ", "lab_check": "Too few measurements could be compared to pass or fail our migration barriers in conducting compounds. The mean error of r²SCAN was 1.56 eV for 3 loosely measured activation energies of guests in films of TiN (205% of their size, with all of ours too high). Such measurements disagree widely, and a film may have open gaps between its grains.", "clean_boundary": {"method": "r²SCAN", "crystal": "C11b", "disorientation_deg": 81.48, "energy_J_m2": 2.038, "excess_volume_A": 0.17, "work_of_separation_J_m2": 3.56, "roomiest_hole_radius_A": 2.04, "roomiest_hole_radius_in_the_bulk_A": 1.74, "repeat_in_coincidence_cells": 1, "found_by": "A search of 1,028 trials on interatomic potentials, ranked by the learned PET-MAD, varied the grains' slide, the boundary's number of atoms and its repeat, at the crystal's composition. r²SCAN relaxed the lowest candidates, and this is the lowest of those that ended soundly, or the simplest that ties with it. Another form lies within 3% of its energy."}, "in_the_perfect_crystal": [{"defect": "the W vacancy", "searched": {"PET-MAD": {"starts": 283, "forms": 233, "paths": 196}, "r²SCAN": {"forms": 7, "paths": 3, "further_tops_looked_at": 10}}, "forms": [{"form": "A", "emptiest_W_site_before_it_was_emptied": {"neighbours_A": {"Si": [2.61, 2.61, 2.61, 2.61, 2.61, 2.61, 2.61, 2.61, 2.61, 2.61], "W": [3.21, 3.21, 3.21, 3.21]}, "next_atom_beyond_those_A": 4.14, "Voronoi_volume_A3": 13.4}, "nearest_atom_to_that_site_now_A": 2.55, "over_the_lowest_form_eV": {"r²SCAN": 0.0}}, {"form": "B", "antisites": ["Si on W, 2.6 Å from the empty site"], "element_of_the_empty_site": "Si", "emptiest_Si_site_before_it_was_emptied": {"neighbours_A": {"Si": [2.58, 2.63, 2.63, 2.63, 2.63, 3.21, 3.21, 3.21, 3.21], "W": [2.61, 2.61, 2.61, 2.61, 2.61]}, "next_atom_beyond_those_A": 4.12, "Voronoi_volume_A3": 13.4}, "nearest_atom_to_that_site_now_A": 2.41, "over_the_lowest_form_eV": {"r²SCAN": 2.92}}, {"form": "C", "antisites": ["Si on W, 5.2 Å from the empty site"], "element_of_the_empty_site": "Si", "emptiest_Si_site_before_it_was_emptied": {"neighbours_A": {"Si": [2.58, 2.63, 2.63, 2.63, 2.63, 3.21, 3.21, 3.21, 3.21], "W": [2.61, 2.61, 2.61, 2.61, 2.61]}, "next_atom_beyond_those_A": 4.12, "Voronoi_volume_A3": 13.4}, "nearest_atom_to_that_site_now_A": 2.02, "over_the_lowest_form_eV": {"r²SCAN": 3.1}}, {"form": "D", "antisites": ["Si on W, 4.1 Å from the empty site"], "element_of_the_empty_site": "Si", "emptiest_Si_site_before_it_was_emptied": {"neighbours_A": {"Si": [2.58, 2.63, 2.63, 2.63, 2.63, 3.21, 3.21, 3.21, 3.21], "W": [2.61, 2.61, 2.61, 2.61, 2.61]}, "next_atom_beyond_those_A": 4.12, "Voronoi_volume_A3": 13.4}, "nearest_atom_to_that_site_now_A": 2.42, "over_the_lowest_form_eV": {"r²SCAN": 3.26}}, {"form": "E", "antisites": ["Si on W, 5.2 Å from the empty site"], "element_of_the_empty_site": "Si", "emptiest_Si_site_before_it_was_emptied": {"neighbours_A": {"Si": [2.58, 2.63, 2.63, 2.63, 2.63, 3.21, 3.21, 3.21, 3.21], "W": [2.61, 2.61, 2.61, 2.61, 2.61]}, "next_atom_beyond_those_A": 4.12, "Voronoi_volume_A3": 13.4}, "nearest_atom_to_that_site_now_A": 2.45, "over_the_lowest_form_eV": {"r²SCAN": 3.31}}, {"form": "F", "antisites": ["Si on W, 5.2 Å from the empty site"], "element_of_the_empty_site": "Si", "emptiest_Si_site_before_it_was_emptied": {"neighbours_A": {"Si": [2.58, 2.63, 2.63, 2.63, 2.63, 3.21, 3.21, 3.21, 3.21], "W": [2.61, 2.61, 2.61, 2.61, 2.61]}, "next_atom_beyond_those_A": 4.12, "Voronoi_volume_A3": 13.4}, "nearest_atom_to_that_site_now_A": 2.3, "over_the_lowest_form_eV": {"r²SCAN": 3.58}}, {"form": "G", "antisites": ["Si on W, 3.2 Å from the empty site"], "atoms_between_sites": ["W"], "element_of_the_empty_site": "W", "emptiest_W_site_before_it_was_emptied": {"neighbours_A": {"Si": [2.61, 2.61, 2.61, 2.61, 2.61, 2.61, 2.61, 2.61, 2.61, 2.61], "W": [3.21, 3.21, 3.21, 3.21]}, "next_atom_beyond_those_A": 4.14, "Voronoi_volume_A3": 13.4}, "nearest_atom_to_that_site_now_A": 2.01, "over_the_lowest_form_eV": {"r²SCAN": 5.17}}], "main_hops": [{"hop": 1, "between_forms": ["G", "G"], "atoms_that_move_A": [["Si", 2.16], ["Si", 2.16]], "Si_at_the_top": {"neighbours_A": {"Si": [2.35, 2.41, 2.47, 2.57, 2.81, 2.95], "W": [2.42, 2.58]}, "next_atom_beyond_those_A": 3.16, "Voronoi_volume_A3": 14.8, "Bader_charge_e": 0.05}, "top_over_its_two_ends_eV": {"r²SCAN": [0.4, 0.4]}, "top_over_the_lowest_form_eV": {"r²SCAN": 5.58}}, {"hop": 2, "between_forms": ["G", "C"], "atoms_that_move_A": [["W", 1.97], ["Si", 1.88], ["Si", 1.15]], "W_at_the_top": {"neighbours_A": {"Si": [2.36, 2.44, 2.5, 2.55, 2.59]}, "next_atom_beyond_those_A": 2.88, "Voronoi_volume_A3": 16.5, "Bader_charge_e": 0.17}, "top_over_its_two_ends_eV": {"r²SCAN": [1.23, 3.3]}, "top_over_the_lowest_form_eV": {"r²SCAN": 6.4}}], "lowest_route_in_any_direction": {"hops_in_a_repeat": 5, "repeat_A": 3.21, "highest_hop": 2, "migration_barrier_eV": {"r²SCAN": 6.4, "PBEsol": 6.02, "RPBE": 5.74}}}], "at_the_boundary": [{"defect": "the W vacancy", "searched": {"PET-MAD": {"starts": 788, "forms": 285, "paths": 672}, "r²SCAN": {"forms": 27, "paths": 12, "further_tops_looked_at": 40}}, "forms": [{"form": "A", "emptiest_W_site_before_it_was_emptied": {"height_A": 1.06, "neighbours_A": {"Si": [2.45, 2.49, 2.49, 2.58, 2.58, 2.59, 2.62, 2.62]}, "next_atom_beyond_those_A": 3.04, "Voronoi_volume_A3": 14.1}, "nearest_atom_to_that_site_now_A": 2.16, "over_the_lowest_form_eV": {"r²SCAN": 0.0}}, {"form": "B", "emptiest_W_site_before_it_was_emptied": {"height_A": 1.06, "neighbours_A": {"Si": [2.45, 2.49, 2.49, 2.58, 2.58, 2.59, 2.62, 2.62]}, "next_atom_beyond_those_A": 3.04, "Voronoi_volume_A3": 14.1}, "nearest_atom_to_that_site_now_A": 1.6, "host_atoms_well_off_their_sites": 1, "over_the_lowest_form_eV": {"r²SCAN": 0.16}}, {"form": "C", "atoms_between_sites": ["Si", "Si"], "element_of_the_empty_site": "Si", "emptiest_Si_site_before_it_was_emptied": {"height_A": 1.59, "neighbours_A": {"Si": [2.33, 2.38, 2.54, 2.66, 2.94], "W": [2.55, 2.56, 2.59, 2.62, 2.71]}, "next_atom_beyond_those_A": 3.19, "Voronoi_volume_A3": 13.1}, "nearest_atom_to_that_site_now_A": 1.41, "host_atoms_well_off_their_sites": 2, "over_the_lowest_form_eV": {"r²SCAN": 0.34}}, {"form": "D", "emptiest_W_site_before_it_was_emptied": {"height_A": 1.06, "neighbours_A": {"Si": [2.45, 2.49, 2.49, 2.58, 2.58, 2.59, 2.62, 2.62]}, "next_atom_beyond_those_A": 3.04, "Voronoi_volume_A3": 14.1}, "nearest_atom_to_that_site_now_A": 1.68, "host_atoms_well_off_their_sites": 1, "over_the_lowest_form_eV": {"r²SCAN": 0.39}}, {"form": "E", "antisites": ["Si on W, 2.5 Å from the empty site"], "atoms_between_sites": ["Si", "Si"], "element_of_the_empty_site": "Si", "emptiest_Si_site_before_it_was_emptied": {"height_A": 0.65, "neighbours_A": {"Si": [2.38, 2.39, 2.52, 2.53, 2.79, 2.94], "W": [2.49, 2.53, 2.62, 2.76]}, "next_atom_beyond_those_A": 3.34, "Voronoi_volume_A3": 13.3}, "nearest_atom_to_that_site_now_A": 1.76, "host_atoms_well_off_their_sites": 1, "over_the_lowest_form_eV": {"r²SCAN": 0.59}}, {"form": "F", "atoms_between_sites": ["Si", "Si"], "element_of_the_empty_site": "Si", "emptiest_Si_site_before_it_was_emptied": {"height_A": 0.21, "neighbours_A": {"Si": [2.33, 2.33, 2.53, 2.56, 2.79, 3.0], "W": [2.45, 2.55, 2.67, 2.94]}, "next_atom_beyond_those_A": 3.39, "Voronoi_volume_A3": 13.5}, "nearest_atom_to_that_site_now_A": 1.7, "host_atoms_well_off_their_sites": 1, "over_the_lowest_form_eV": {"r²SCAN": 0.67}}, {"form": "G", "atoms_between_sites": ["Si"], "element_of_the_empty_site": "Si", "emptiest_Si_site_before_it_was_emptied": {"height_A": 0.21, "neighbours_A": {"Si": [2.33, 2.33, 2.53, 2.56, 2.79, 3.0], "W": [2.45, 2.55, 2.67, 2.94]}, "next_atom_beyond_those_A": 3.39, "Voronoi_volume_A3": 13.5}, "nearest_atom_to_that_site_now_A": 1.94, "host_atoms_well_off_their_sites": 1, "over_the_lowest_form_eV": {"r²SCAN": 0.76}}, {"form": "H", "atoms_between_sites": ["Si", "Si"], "element_of_the_empty_site": "Si", "emptiest_Si_site_before_it_was_emptied": {"height_A": 0.21, "neighbours_A": {"Si": [2.33, 2.33, 2.53, 2.56, 2.79, 3.0], "W": [2.45, 2.55, 2.67, 2.94]}, "next_atom_beyond_those_A": 3.39, "Voronoi_volume_A3": 13.5}, "nearest_atom_to_that_site_now_A": 1.46, "host_atoms_well_off_their_sites": 1, "over_the_lowest_form_eV": {"r²SCAN": 0.87}}, {"form": "I", "antisites": ["W on Si, 4.3 Å from the empty site"], "atoms_between_sites": ["Si", "Si"], "element_of_the_empty_site": "Si", "emptiest_Si_site_before_it_was_emptied": {"height_A": 0.65, "neighbours_A": {"Si": [2.38, 2.39, 2.52, 2.53, 2.79, 2.94], "W": [2.49, 2.53, 2.62, 2.76]}, "next_atom_beyond_those_A": 3.34, "Voronoi_volume_A3": 13.3}, "nearest_atom_to_that_site_now_A": 2.02, "over_the_lowest_form_eV": {"r²SCAN": 2.28}}, {"form": "J", "antisites": ["Si on W, 4.0 Å from the empty site", "W on Si, 3.8 Å from the empty site"], "atoms_between_sites": ["Si"], "element_of_the_empty_site": "Si", "emptiest_Si_site_before_it_was_emptied": {"height_A": 0.65, "neighbours_A": {"Si": [2.38, 2.39, 2.52, 2.53, 2.79, 2.94], "W": [2.49, 2.53, 2.62, 2.76]}, "next_atom_beyond_those_A": 3.34, "Voronoi_volume_A3": 13.3}, "nearest_atom_to_that_site_now_A": 1.86, "over_the_lowest_form_eV": {"r²SCAN": 2.58}}, {"form": "K", "atoms_between_sites": ["Si", "Si", "W"], "element_of_the_empty_site": "Si", "emptiest_Si_site_before_it_was_emptied": {"height_A": 1.88, "neighbours_A": {"W": [2.49, 2.59, 2.6, 2.73, 2.76], "Si": [2.66, 2.69, 2.7, 2.71, 2.79]}, "next_atom_beyond_those_A": 3.21, "Voronoi_volume_A3": 14.5}, "nearest_atom_to_that_site_now_A": 1.9, "host_atoms_well_off_their_sites": 1, "over_the_lowest_form_eV": {"r²SCAN": 2.69}}, {"form": "L", "antisites": ["Si on W, 4.4 Å from the empty site", "W on Si, 2.5 Å from the empty site"], "element_of_the_empty_site": "W", "emptiest_W_site_before_it_was_emptied": {"height_A": 0.59, "neighbours_A": {"Si": [2.53, 2.53, 2.55, 2.57, 2.62, 2.65, 2.71, 2.76, 2.76, 2.76], "W": [3.04, 3.07]}, "next_atom_beyond_those_A": 3.43, "Voronoi_volume_A3": 14.2}, "nearest_atom_to_that_site_now_A": 2.14, "over_the_lowest_form_eV": {"r²SCAN": 2.91}}], "main_hops": [{"hop": 1, "between_forms": ["J", "I"], "atoms_that_move_A": [["Si", 2.05], ["Si", 1.89], ["Si", 1.75]], "Si_at_the_top": {"height_A": 1.44, "neighbours_A": {"Si": [2.31, 2.66, 2.68, 2.71, 2.72, 2.93, 2.99], "W": [2.53, 2.78, 2.87]}, "next_atom_beyond_those_A": 3.61, "Voronoi_volume_A3": 15.5, "Bader_charge_e": -0.07}, "top_over_its_two_ends_eV": {"r²SCAN": [0.16, 0.47]}, "top_over_the_lowest_form_eV": {"r²SCAN": 2.74}}, {"hop": 2, "between_forms": ["L", "B"], "atoms_that_move_A": [["Si", 2.31], ["W", 2.15], ["Si", 1.09]], "Si_at_the_top": {"height_A": 0.25, "neighbours_A": {"Si": [2.32, 2.48, 2.67], "W": [2.47, 2.58, 2.62]}, "next_atom_beyond_those_A": 3.07, "Voronoi_volume_A3": 15.9, "Bader_charge_e": 0.06}, "top_over_its_two_ends_eV": {"r²SCAN": [0.55, 3.3]}, "top_over_the_lowest_form_eV": {"r²SCAN": 3.46}}, {"hop": 3, "between_forms": ["B", "K"], "atoms_that_move_A": [["Si", 2.35], ["Si", 2.03], ["W", 2.02]], "Si_at_the_top": {"height_A": 1.39, "neighbours_A": {"Si": [2.38, 2.43, 2.48, 2.51, 2.58, 2.75, 2.84], "W": [2.54, 2.73]}, "next_atom_beyond_those_A": 3.13, "Voronoi_volume_A3": 13.9, "Bader_charge_e": -0.21}, "top_over_its_two_ends_eV": {"r²SCAN": [3.32, 0.79]}, "top_over_the_lowest_form_eV": {"r²SCAN": 3.47}}, {"hop": 4, "between_forms": ["J", "L"], "atoms_that_move_A": [["Si", 2.44], ["Si", 0.82]], "Si_at_the_top": {"height_A": 0.15, "neighbours_A": {"Si": [2.21, 2.4, 2.54], "W": [2.39, 2.7, 2.71]}, "next_atom_beyond_those_A": 2.93, "Voronoi_volume_A3": 14.9}, "top_over_its_two_ends_eV": {"r²SCAN": [0.91, 0.58]}, "top_over_the_lowest_form_eV": {"r²SCAN": 3.5}}], "lowest_route_along_[1-10]": {"hops_in_a_repeat": 9, "repeat_A": {"[1-10]": 2.27, "[22-1]": 5.99}, "highest_hop": 4, "migration_barrier_eV": {"r²SCAN": 3.5, "PBEsol": 3.32, "RPBE": 3.14}}, "lowest_route_along_[22-1]": {"hops_in_a_repeat": 9, "repeat_A": {"[1-10]": 2.27, "[22-1]": 5.99}, "highest_hop": 4, "migration_barrier_eV": {"r²SCAN": 3.5, "PBEsol": 3.32, "RPBE": 3.14}}}], "result": {"in the perfect crystal": {"migration_barrier_eV": {"r²SCAN": 6.4, "PBEsol": 6.02, "RPBE": 5.74}}, "along [1-10]": {"migration_barrier_eV": {"r²SCAN": 3.5, "PBEsol": 3.32, "RPBE": 3.14}}, "along [22-1]": {"migration_barrier_eV": {"r²SCAN": 3.5, "PBEsol": 3.32, "RPBE": 3.14}}, "segregation_energy_eV_negative_if_bound": {"r²SCAN": -1.42, "PBEsol": -1.23, "RPBE": -1.13}, "easiest_top_over_the_lowest_state_in_the_perfect_crystal_eV": {"r²SCAN": 2.08, "PBEsol": 2.09, "RPBE": 2.0}, "easiest_direction_less_the_perfect_crystal_eV": {"r²SCAN": -2.91, "PBEsol": -2.7, "RPBE": -2.6}, "agreement": "The methods agree on the sign. In r²SCAN, PBEsol and RPBE the migration barrier is lower along the boundary. They span 0.31 eV, or 11% of the largest.", "with_the_segregation_energy_counted": {"about": "That difference plus the segregation energy is the change in the activation energy of the flux that this defect carries, while it's dilute and in equilibrium with the perfect crystal. A strongly bound one soon fills its sites, and then gains less. Another defect may carry more.", "easiest_direction_less_the_perfect_crystal_eV": {"r²SCAN": -4.33, "PBEsol": -3.93, "RPBE": -3.74}, "agreement": "The methods agree on the sign. In r²SCAN, PBEsol and RPBE that flux has a lower activation energy along the boundary. They span 0.59 eV, or 14% of the largest."}, "log10_rates": {"about": "The common logarithm of (kT/h) exp(−E/kT), per second, with that migration barrier as E. The prefactor is assumed, and entropies and correlation are left out, so it may be off by a few powers of ten. It's for a defect that is already there.", "at_100_C": {"easiest direction": {"r²SCAN": -34.4, "PBEsol": -31.9, "RPBE": -29.5, "spread": 4.9}, "perfect crystal": {"r²SCAN": -73.5, "PBEsol": -68.4, "RPBE": -64.6, "spread": 8.9}}, "at_400_C": {"easiest direction": {"r²SCAN": -13.1, "PBEsol": -11.7, "RPBE": -10.4, "spread": 2.7}, "perfect crystal": {"r²SCAN": -34.8, "PBEsol": -31.9, "RPBE": -29.8, "spread": 5.0}}}}, "structures": {"of": "the W vacancy, at the boundary, relaxed in r²SCAN", "cell_A": [[6.8128, -5.9878, 0.0], [6.8128, 5.9878, 0.0], [0.0, 0.0, 24.0096]], "boundary_at_z_A": 12.0, "symbols": "Si Si Si Si Si Si Si Si Si Si Si Si Si Si Si Si Si Si W W W W W W Si Si Si Si Si Si Si Si Si Si Si Si Si Si Si Si Si Si Si Si Si Si Si Si Si Si Si Si Si Si Si Si Si Si Si Si Si Si Si Si Si Si Si Si Si Si Si Si Si Si Si Si Si Si Si Si Si Si Si Si Si Si Si Si Si Si Si Si Si Si Si Si Si Si Si Si Si Si W W W W W W W W W W W W W W W W W W W W W W W W W W W W W W W W W W W W W W W W W", "lowest_form_A": [[0.85, 2.56, 0.21], [2.73, 1.5, 1.09], [2.54, 4.21, 1.71], [1.9, 0.11, 22.13], [-0.33, 3.46, 22.42], [2.28, 4.47, 23.36], [5.39, 2.56, 0.21], [7.27, 1.5, 1.09], [7.08, 4.21, 1.71], [6.44, 0.11, 22.13], [4.22, 3.46, 22.42], [6.82, 4.47, 23.36], [9.93, 2.56, 0.21], [11.82, 1.5, 1.09], [11.62, 4.21, 1.71], [10.98, 0.11, 22.13], [8.76, 3.46, 22.42], [11.36, 4.47, 23.36], [0.14, 4.98, 0.59], [4.12, 0.9, 22.95], [4.68, 4.98, 0.59], [8.66, 0.9, 22.95], [9.22, 4.98, 0.59], [13.2, 0.9, 22.95], [0.28, 3.3, 2.6], [0.33, 5.89, 3.08], [2.59, 5.05, 4.11], [0.31, 1.61, 4.55], [2.58, 0.76, 5.57], [2.58, 3.34, 6.05], [0.3, 2.49, 7.05], [0.31, 5.06, 7.54], [2.56, 4.23, 8.54], [0.31, 0.76, 8.98], [0.18, 5.82, 10.16], [2.61, 2.55, 10.46], [0.01, 1.54, 11.33], [1.38, 3.42, 12.26], [-0.43, 4.49, 13.13], [-0.25, 1.8, 13.71], [2.01, 2.68, 14.61], [1.96, 0.1, 15.06], [-0.31, 0.94, 16.1], [1.97, 4.38, 16.56], [-0.31, 5.23, 17.57], [-0.31, 2.66, 18.05], [1.95, 3.5, 19.07], [1.95, 0.92, 19.54], [-0.32, 1.76, 20.52], [1.92, 5.22, 20.98], [4.83, 3.3, 2.6], [4.88, 5.89, 3.08], [7.14, 5.05, 4.11], [4.85, 1.61, 4.56], [7.13, 0.76, 5.57], [7.12, 3.33, 6.05], [4.85, 2.5, 7.07], [4.84, 5.06, 7.55], [7.11, 4.23, 8.54], [4.83, 0.79, 8.96], [4.84, 5.85, 10.12], [7.14, 2.52, 10.41], [4.54, 1.2, 11.3], [5.85, 3.33, 12.15], [4.09, 4.5, 13.08], [4.28, 1.78, 13.66], [6.54, 2.69, 14.58], [6.5, 0.11, 15.08], [4.24, 0.95, 16.09], [6.51, 4.37, 16.54], [4.23, 5.23, 17.57], [4.22, 2.66, 18.04], [6.49, 3.5, 19.06], [6.49, 0.92, 19.54], [4.22, 1.76, 20.52], [6.46, 5.22, 20.98], [9.37, 3.3, 2.6], [9.42, 5.89, 3.08], [11.68, 5.05, 4.1], [9.4, 1.61, 4.55], [11.66, 0.75, 5.56], [11.67, 3.34, 6.06], [9.4, 2.49, 7.06], [9.38, 5.06, 7.54], [11.67, 4.22, 8.55], [9.36, 0.76, 8.99], [9.39, 5.87, 10.1], [11.67, 2.51, 10.37], [9.12, 1.57, 11.37], [10.62, 3.54, 12.13], [8.68, 4.5, 13.05], [8.86, 1.79, 13.71], [11.1, 2.68, 14.6], [11.05, 0.1, 15.08], [8.78, 0.94, 16.11], [11.05, 4.38, 16.54], [8.77, 5.23, 17.56], [8.77, 2.66, 18.04], [11.03, 3.5, 19.06], [11.03, 0.92, 19.55], [8.77, 1.76, 20.52], [11.0, 5.22, 20.98], [0.38, 0.75, 2.12], [2.58, 2.46, 3.58], [0.32, 4.18, 5.06], [-1.96, 5.9, 6.56], [2.57, 1.63, 8.04], [0.28, 3.33, 9.45], [2.13, 1.02, 12.6], [1.94, 5.26, 14.14], [-0.29, 3.52, 15.6], [1.96, 1.8, 17.06], [4.22, 0.08, 18.53], [-0.33, 4.36, 20.03], [1.97, 2.64, 21.5], [4.92, 0.75, 2.12], [7.12, 2.46, 3.58], [4.86, 4.18, 5.07], [2.58, 5.9, 6.54], [7.11, 1.63, 8.04], [4.82, 3.33, 9.51], [2.58, 5.12, 10.98], [6.76, 0.95, 12.54], [6.46, 5.24, 14.1], [4.25, 3.52, 15.57], [6.5, 1.81, 17.06], [8.77, 0.08, 18.54], [4.21, 4.36, 20.03], [6.51, 2.64, 21.5], [9.46, 0.75, 2.12], [11.67, 2.46, 3.57], [9.41, 4.18, 5.06], [7.12, 5.9, 6.54], [11.64, 1.61, 8.02], [9.38, 3.36, 9.51], [7.16, 5.1, 10.97], [11.28, 1.01, 12.56], [11.03, 5.23, 14.12], [8.79, 3.53, 15.54], [11.04, 1.81, 17.06], [13.31, 0.08, 18.53], [8.75, 4.36, 20.03], [11.06, 2.64, 21.5]], "top_of_the_easiest_route_A": [[0.85, 2.56, 0.21], [2.73, 1.5, 1.09], [2.54, 4.21, 1.71], [1.9, 0.11, 22.13], [-0.33, 3.46, 22.42], [2.28, 4.47, 23.36], [5.39, 2.56, 0.21], [7.27, 1.5, 1.09], [7.08, 4.21, 1.71], [6.44, 0.11, 22.13], [4.22, 3.46, 22.42], [6.82, 4.47, 23.36], [9.93, 2.56, 0.21], [11.82, 1.5, 1.09], [11.62, 4.21, 1.71], [10.98, 0.11, 22.13], [8.76, 3.46, 22.42], [11.36, 4.47, 23.36], [0.14, 4.98, 0.59], [4.12, 0.9, 22.95], [4.68, 4.98, 0.59], [8.66, 0.9, 22.95], [9.22, 4.98, 0.59], [13.2, 0.9, 22.95], [0.29, 3.29, 2.59], [0.35, 5.87, 3.07], [2.62, 5.03, 4.09], [0.34, 1.59, 4.54], [2.62, 0.7, 5.53], [2.62, 3.28, 5.98], [0.35, 2.44, 7.04], [0.33, 5.01, 7.53], [2.64, 4.09, 8.35], [0.35, 0.72, 8.99], [0.27, 5.88, 10.13], [2.58, 4.85, 10.67], [0.24, 1.47, 11.39], [3.92, 0.93, 11.85], [-0.18, 4.47, 12.94], [-0.17, 1.88, 13.67], [1.91, 2.81, 14.78], [1.9, 0.1, 15.07], [-0.36, 0.98, 16.1], [1.92, 4.46, 16.6], [-0.36, 5.27, 17.57], [-0.36, 2.69, 18.06], [1.92, 3.52, 19.08], [1.92, 0.94, 19.57], [-0.34, 1.78, 20.53], [1.9, 5.24, 20.99], [4.84, 3.29, 2.58], [4.89, 5.87, 3.06], [7.16, 5.03, 4.09], [4.88, 1.58, 4.53], [7.15, 0.72, 5.56], [7.16, 3.3, 6.03], [4.9, 2.43, 7.01], [4.91, 5.03, 7.51], [7.18, 4.18, 8.51], [4.89, 0.75, 9.05], [4.88, 5.86, 10.1], [7.14, 2.47, 10.44], [2.85, 2.37, 10.25], [5.66, 3.31, 11.98], [4.04, 4.5, 13.18], [4.11, 1.97, 13.79], [6.47, 2.74, 14.57], [6.44, 0.14, 15.06], [4.19, 0.98, 16.11], [6.48, 4.41, 16.58], [4.2, 5.28, 17.6], [4.2, 2.68, 18.08], [6.46, 3.52, 19.07], [6.46, 0.95, 19.55], [4.21, 1.78, 20.53], [6.45, 5.24, 20.99], [9.38, 3.29, 2.59], [9.44, 5.87, 3.06], [11.7, 5.03, 4.1], [9.42, 1.59, 4.54], [11.71, 0.73, 5.55], [11.71, 3.3, 6.04], [9.43, 2.45, 7.05], [9.45, 4.99, 7.54], [11.72, 4.16, 8.52], [9.43, 0.75, 8.92], [9.39, 5.72, 10.07], [11.81, 2.47, 10.49], [9.07, 1.32, 11.44], [10.38, 3.33, 12.21], [8.6, 4.75, 13.02], [8.66, 1.85, 13.72], [11.08, 2.71, 14.56], [10.99, 0.18, 15.09], [8.73, 1.0, 16.12], [10.99, 4.41, 16.54], [8.73, 5.26, 17.56], [8.73, 2.69, 18.05], [11.0, 3.52, 19.07], [11.01, 0.95, 19.55], [8.75, 1.78, 20.53], [10.99, 5.23, 20.98], [0.4, 0.74, 2.11], [2.6, 2.44, 3.55], [0.35, 4.15, 5.05], [-1.93, 5.86, 6.53], [2.62, 1.54, 7.98], [0.42, 3.29, 9.49], [-1.86, 4.97, 10.93], [1.91, 5.32, 14.22], [-0.37, 3.59, 15.59], [1.91, 1.83, 17.08], [4.18, 0.11, 18.54], [-0.35, 4.38, 20.04], [1.96, 2.65, 21.51], [4.94, 0.74, 2.11], [7.15, 2.44, 3.56], [4.89, 4.15, 5.04], [2.62, 5.86, 6.52], [7.16, 1.57, 8.04], [4.91, 3.36, 9.37], [1.93, 3.02, 12.34], [6.53, 1.02, 12.61], [6.38, 5.26, 14.17], [4.22, 3.58, 15.67], [6.45, 1.84, 17.08], [8.73, 0.11, 18.56], [4.19, 4.38, 20.05], [6.5, 2.65, 21.51], [9.48, 0.74, 2.11], [11.69, 2.45, 3.57], [9.44, 4.14, 5.06], [7.17, 5.87, 6.52], [11.71, 1.59, 8.04], [9.4, 3.23, 9.52], [7.12, 5.04, 10.93], [11.39, 0.91, 12.52], [10.95, 5.3, 14.0], [8.76, 3.55, 15.58], [11.0, 1.85, 17.08], [13.29, 0.11, 18.56], [8.73, 4.38, 20.04], [11.04, 2.65, 21.51]]}, "run_times": ["search for forms and paths on the learned potential PET-MAD (143 atoms): 8,822 s on 16 vCPUs (AMD EPYC).", "r²SCAN relaxations of forms, paths and saddles in the DFT code, 47 runs (80 to 143 atoms): 129 to 4,439 s each on 8 vCPUs (AMD EPYC, Intel Xeon).", "search for forms and paths on the learned potential PET-MAD, 21 runs (80 to 143 atoms): 4 to 2,854 s each on 8 vCPUs (AMD EPYC, Intel Xeon).", "r²SCAN single point, with a search for lower electronic states, in the DFT code, 17 runs (143 to 144 atoms): 19 to 32 s each on one H200.", "PBEsol stresses of the perfect crystal, for its lattice, in the DFT code (3 atoms): 22 s on 16 vCPUs (AMD EPYC).", "PBEsol single point, with a search for lower electronic states, in the DFT code, 4 runs (143 to 144 atoms): 16 to 21 s each on one H200.", "RPBE stresses of the perfect crystal, for its lattice, in the DFT code (3 atoms): 25 s on 16 vCPUs (AMD EPYC).", "RPBE single point, with a search for lower electronic states, in the DFT code, 3 runs (143 atoms): 20 to 22 s each on one H200.", "RPBE single point, with a search for lower electronic states, in the DFT code, 3 runs (144 to 432 atoms): 20 to 31 s each on one H100.", "r²SCAN single point, with a search for lower electronic states, in the DFT code, 11 runs (80 to 81 atoms): 178 to 277 s each on 8 vCPUs (AMD EPYC).", "PBEsol single point, with a search for lower electronic states, in the DFT code, 4 runs (80 to 81 atoms): 87 to 195 s each on 8 vCPUs (AMD EPYC, Intel Xeon).", "RPBE single point, with a search for lower electronic states, in the DFT code, 4 runs (80 to 81 atoms): 119 to 205 s each on 8 vCPUs (AMD EPYC, Intel Xeon).", "r²SCAN relaxation (80 atoms): 33 s on 8 vCPUs (AMD EPYC).", "r²SCAN relaxation (431 atoms): 22 s on one H100.", "r²SCAN single point, with a search for lower electronic states, in the DFT code, 2 runs (431 to 432 atoms): 51 to 53 s each on one H100.", "PBEsol single point, with a search for lower electronic states, in the DFT code, 2 runs (431 to 432 atoms): 29 to 39 s each on one H100."]}